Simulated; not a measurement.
{"formula": "LaTi2Zn9", "space_group": "R-3m", "property": "altermagnetism and spin splitting", "method": {"name": "r²SCAN", "program": "dft", "known_error": "Its classing of a given order agreed with a second analysis for all 137 antiferromagnets in our tests, so it is as sure as the calculated order and structure."}, "notes": ["The remaining notes are on the crystal's structure and ground state.", "r²SCAN can give a metal moments that are too large, or that the real one lacks, and can choose the wrong order."], "caution": "The crystal's structure or ground state is in some doubt; see the notes after the results.", "structure": {"cell": {"a": 5.19, "c": 25.029}, "sites": [["La", "3a", 0, 0, 0], ["Ti", "6c", 0, 0, 0.1482], ["Zn", "3b", 0, 0, 0.5], ["Zn", "6c", 0, 0, 0.3352], ["Zn", "18h", 0.1629, 0.8371, 0.2459]], "relaxed_in": "r²SCAN", "starting_structure": "a guess, made by putting other elements into a known structure and scaling its cell"}, "values": {"is_altermagnet": false, "largest_spin_moment_within_a_sphere_μB": 1.1}, "ground_state": {"method": "r²SCAN", "program": "dft", "energy_above_hull_meV_per_atom": 31, "magnetic_order": "antiferromagnetic", "kind_of_order_is_decided_in_this_method": false}, "notes_on_the_results": {"notes": ["In the calculated order, spins are parallel out to 6.06 Å, and opposed in all of the Ti–Ti pairs at 7.42 Å and in none at 7.98 Å. The real crystal's pattern can be another.", "It isn't an altermagnet, since a translation takes one spin's atoms to the other's, which makes the two spins' bands the same at every k-point. None of the orders that were searched is one.", "The remaining notes are on the crystal's structure and ground state.", "The magnetic order is undecided, since the lowest states are too close to rank with confidence."]}}